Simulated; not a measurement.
{"series": "Wet etching by H₂O₂ with H₃O⁺, as an oxidant, with 3 further water molecules: In(OH)₂(H₂O) bound to an element of group V", "what_changes": "the group that leaves", "about": "These values are gathered from the members' own records, and the series may have further members that aren't given here. A pair of members is compared in the methods that have both. The methods disagree on it if two put it in opposite orders, each by more than any stated margin, and it's otherwise too close to tell if one is within that margin. Signs are counted likewise. A percentage is null where the mean size is within the margin. Agreement between methods doesn't show that they're right.", "quantities": [{"quantity": "the free-energy barrier at 25 °C, in kJ/mol, as the largest rise from the separate reactants, their complex or an intermediate", "methods_and_checks": ["Each cluster is a free molecule, whose name gives the bond that breaks after a dash, or as atoms 1 and 2 of its SMILES, and one step's rate isn't a film's etch rate. The functionals' values are def2-TZVPD single points by PySCF 2.15.1, in SMD water unless another continuum is named, on B3LYP-D4's structures, which a learned potential proposed, and with B3LYP-D4's vibrations. Any CCSD(T) is Psi4 1.11's DLPNO, with MP2's correction to the basis limit and ωB97M-V's solvation. The separate reactants are the cluster alone, and the etchant with its waters, each at 1 mol/L but for water, which is pure. Every method's barrier is along the path whose top is the lowest found by ωB97M-V, though it may start from a minimum beside that path, and every method's highest free energy is on that same path, which needn't be the lowest by the other methods. These calculations missed their check against measurements. ωB97M-V's barriers are 13 kJ/mol (17%) off on average for molecules in water, and order 49 of 53 clearly different pairs rightly, but its differences are about as far off as the measured ones are large. Against films' etch rates it's 27 kJ/mol (30%) off for Si, Ge and their compounds, and 44 (54%) too low for metals' oxides. It orders only 24 of 35 clear pairs of films rightly, and wrongly makes nitride faster than silica in dilute HF, and Ge slower than Si in H₂O₂.", "A metal starts with at most four neighbours here, fewer than it has in many solids, and so may react far more easily than its film. Its levels include its uptake of water, which is taken to be fast, so they aren't like for like with a nonmetal's. It can take up only the case's own few waters, which it shares with any second metal, so it may still have too few.", "In our oxidations by peroxides, ωB97M-V is on average 14 kJ/mol (about 12% of the barrier) above CCSD(T) at 100 highest saddles whose O–O is over 1.7 Å, by up to 49, but on average level with it at 292 shorter ones. So a barrier with a long O–O is probably too high, and its choice between two mechanisms with unlike O–O lengths is unreliable.", "The products' complex is the lowest oxidised form that was found, which may lie further steps beyond the last saddle.", "The etchant's parts start together, and the cost of bringing them together from a dilute bath is left out."], "members": [{"member": "In(OH)₂(H₂O)–PH₂", "note": "Oxidation in several steps. Its zero leaves out the coming together of H₂O₂ and H₃O⁺ from a dilute bath, whose free energy is +17 kJ/mol by ωB97M-V at 1 mol/L, from three waters round each.", "ωB97M-V": 109.8, "PBE0-D3(BJ)": 96.6, "r²SCAN-D4": 60.4, "LC-ωPBE-D3(BJ)": 126.1, "ωB97M-V in C-PCM": 105.9}, {"member": "In(OH)₂(H₂O)–AsH₂", "note": "Oxidation in several steps. Its zero leaves out the coming together of H₂O₂ and H₃O⁺ from a dilute bath, whose free energy is +17 kJ/mol by ωB97M-V at 1 mol/L, from three waters round each. Its record lists a doubt.", "ωB97M-V": 109.8, "PBE0-D3(BJ)": 90.6, "r²SCAN-D4": 57.5, "LC-ωPBE-D3(BJ)": 123.1, "ωB97M-V in C-PCM": 113.0}], "agreement": {"margin": 4.0, "all methods": {"on_each_member's_sign": {"agree": 2, "disagree": 0}, "on_each_pair's_order": {"agree": 0, "disagree": 1}}, "PBE0-D3(BJ) against ωB97M-V": {"on_each_member's_sign": {"agree": 2, "disagree": 0}, "on_each_pair's_order": {"agree": 0, "disagree": 0, "too_close_to_tell": 1}, "mean_difference": -16.2, "mean_absolute_difference_as_percent_of_the_mean_size": 14.8, "mean_absolute_difference_in_changes_between_members_as_percent_of_their_mean_size": null}, "r²SCAN-D4 against ωB97M-V": {"on_each_member's_sign": {"agree": 2, "disagree": 0}, "on_each_pair's_order": {"agree": 0, "disagree": 0, "too_close_to_tell": 1}, "mean_difference": -50.8, "mean_absolute_difference_as_percent_of_the_mean_size": 46.3, "mean_absolute_difference_in_changes_between_members_as_percent_of_their_mean_size": null}, "LC-ωPBE-D3(BJ) against ωB97M-V": {"on_each_member's_sign": {"agree": 2, "disagree": 0}, "on_each_pair's_order": {"agree": 0, "disagree": 0, "too_close_to_tell": 1}, "mean_difference": 14.8, "mean_absolute_difference_as_percent_of_the_mean_size": 13.5, "mean_absolute_difference_in_changes_between_members_as_percent_of_their_mean_size": null}, "ωB97M-V in C-PCM against ωB97M-V": {"on_each_member's_sign": {"agree": 2, "disagree": 0}, "on_each_pair's_order": {"agree": 0, "disagree": 0, "too_close_to_tell": 1}, "mean_difference": -0.35, "mean_absolute_difference_as_percent_of_the_mean_size": 3.2, "mean_absolute_difference_in_changes_between_members_as_percent_of_their_mean_size": null}}}, {"quantity": "the path's highest free energy above the separate reactants at 25 °C, in kJ/mol", "methods_and_checks": ["Each cluster is a free molecule, whose name gives the bond that breaks after a dash, or as atoms 1 and 2 of its SMILES, and one step's rate isn't a film's etch rate. The functionals' values are def2-TZVPD single points by PySCF 2.15.1, in SMD water unless another continuum is named, on B3LYP-D4's structures, which a learned potential proposed, and with B3LYP-D4's vibrations. Any CCSD(T) is Psi4 1.11's DLPNO, with MP2's correction to the basis limit and ωB97M-V's solvation. The separate reactants are the cluster alone, and the etchant with its waters, each at 1 mol/L but for water, which is pure. Every method's barrier is along the path whose top is the lowest found by ωB97M-V, though it may start from a minimum beside that path, and every method's highest free energy is on that same path, which needn't be the lowest by the other methods. These calculations missed their check against measurements. ωB97M-V's barriers are 13 kJ/mol (17%) off on average for molecules in water, and order 49 of 53 clearly different pairs rightly, but its differences are about as far off as the measured ones are large. Against films' etch rates it's 27 kJ/mol (30%) off for Si, Ge and their compounds, and 44 (54%) too low for metals' oxides. It orders only 24 of 35 clear pairs of films rightly, and wrongly makes nitride faster than silica in dilute HF, and Ge slower than Si in H₂O₂.", "A metal starts with at most four neighbours here, fewer than it has in many solids, and so may react far more easily than its film. Its levels include its uptake of water, which is taken to be fast, so they aren't like for like with a nonmetal's. It can take up only the case's own few waters, which it shares with any second metal, so it may still have too few.", "In our oxidations by peroxides, ωB97M-V is on average 14 kJ/mol (about 12% of the barrier) above CCSD(T) at 100 highest saddles whose O–O is over 1.7 Å, by up to 49, but on average level with it at 292 shorter ones. So a barrier with a long O–O is probably too high, and its choice between two mechanisms with unlike O–O lengths is unreliable.", "The products' complex is the lowest oxidised form that was found, which may lie further steps beyond the last saddle.", "The etchant's parts start together, and the cost of bringing them together from a dilute bath is left out."], "members": [{"member": "In(OH)₂(H₂O)–PH₂", "ωB97M-V": 54.8, "PBE0-D3(BJ)": 40.8, "r²SCAN-D4": -3.7, "LC-ωPBE-D3(BJ)": 78.4, "ωB97M-V in C-PCM": 29.9}, {"member": "In(OH)₂(H₂O)–AsH₂", "ωB97M-V": 55.4, "PBE0-D3(BJ)": 36.8, "r²SCAN-D4": -6.1, "LC-ωPBE-D3(BJ)": 76.0, "ωB97M-V in C-PCM": 38.5}], "agreement": {"margin": 4.0, "all methods": {"on_each_member's_sign": {"agree": 0, "disagree": 1, "too_close_to_tell": 1}, "on_each_pair's_order": {"agree": 0, "disagree": 0, "too_close_to_tell": 1}}, "PBE0-D3(BJ) against ωB97M-V": {"on_each_member's_sign": {"agree": 2, "disagree": 0}, "on_each_pair's_order": {"agree": 0, "disagree": 0, "too_close_to_tell": 1}, "mean_difference": -16.3, "mean_absolute_difference_as_percent_of_the_mean_size": 29.6, "mean_absolute_difference_in_changes_between_members_as_percent_of_their_mean_size": null}, "r²SCAN-D4 against ωB97M-V": {"on_each_member's_sign": {"agree": 0, "disagree": 1, "too_close_to_tell": 1}, "on_each_pair's_order": {"agree": 0, "disagree": 0, "too_close_to_tell": 1}, "mean_difference": -60.0, "mean_absolute_difference_as_percent_of_the_mean_size": 108.9, "mean_absolute_difference_in_changes_between_members_as_percent_of_their_mean_size": null}, "LC-ωPBE-D3(BJ) against ωB97M-V": {"on_each_member's_sign": {"agree": 2, "disagree": 0}, "on_each_pair's_order": {"agree": 0, "disagree": 0, "too_close_to_tell": 1}, "mean_difference": 22.1, "mean_absolute_difference_as_percent_of_the_mean_size": 40.1, "mean_absolute_difference_in_changes_between_members_as_percent_of_their_mean_size": null}, "ωB97M-V in C-PCM against ωB97M-V": {"on_each_member's_sign": {"agree": 2, "disagree": 0}, "on_each_pair's_order": {"agree": 0, "disagree": 0, "too_close_to_tell": 1}, "mean_difference": -20.9, "mean_absolute_difference_as_percent_of_the_mean_size": 37.9, "mean_absolute_difference_in_changes_between_members_as_percent_of_their_mean_size": null}}}]}